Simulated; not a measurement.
{"material": "Pm-3n V₃Sn(110) on F-43m AlAs(110)", "family": "metals on semiconductors and insulators", "design": {"substrate": "AlAs", "film": "V3Sn", "fit": 1}, "method": "One abrupt interface between two stoichiometric slabs in vacuum, at 0 K, with the film strained to the substrate. Indices are on the axes of each space group's standard setting. Each crystal was relaxed beforehand in r²SCAN+rVV10 in VASP. The learned potential PET-MAD ranked its faces and endings, and with D3 chose the arrangement, and but for magnetic metals and some other magnets set the film's thinning and inner displacements and each slab's far face, which DFT holds as they are. r²SCAN+rVV10 in our DFT code (PAW, 480 eV, dipole correction) relaxed up to 6 Å on each side of the interface, and the same atoms of each slab alone, for up to three pairs of endings. The values are those of the pair with the highest work of separation less the cost of its two cuts, which is the potential's less what the bare slabs gain in DFT. Band edges are those of the unstrained bulk crystals in HSE06, plus any spin–orbit shift from r²SCAN in VASP, lined up by the atoms' potentials in each slab's middle, and followed to the interface along any field there.", "check_against_measurements": {"summary": "The barriers were compared with published measurements on 249 pairs, whatever face was measured and with a pair's two barriers related by its measured gap, and were 0.45 eV off for electrons and 0.53 for holes (root mean square), with the largest misses on wide gaps. Their differences between two substrates under one metal beat predicting none, though for electrons only narrowly without the gaps of over 5 eV, but those between two metals on one substrate didn't: they were 0.44 eV off against 0.38, though 70% of those measured at 0.2 eV or more had the right sign. The works were compared with those of 62 pairs, mostly from liquid drops on ceramics or glass and then raised by 28% (the median by which the solid metals' calculated surface energies exceed their liquids' measured surface tensions), and were 0.76 J/m² too high on average, most of all on nitrides, SiC and diamond, and their differences were worse than predicting none (1.04 against 0.54 J/m²). The dipole is unchecked. Where two metals' barriers were calculated to differ by 0.65 eV or more, the measured difference was typically a third of that, so a ranking of metals is the calculation's, and may not hold in real contacts. The 25 electron barriers that were calculated at 0.6 eV or less, with 1.5 eV or more for holes, were 0.5 eV too low on average. About a fifth of the library was added after this comparison: most of its magnets, ordered alloys and semimetals, every crystal of over 24 atoms, and those with Pr, Nd or a noble gas. Eleven electron barriers with those metals, seven of them Cr's, were then 0.77 eV off, or 0.43 without Cr on BN, which was 2.2 eV too low. Three more were stopped unfinished.", "properties": {"electron barrier": {"bar": "missed, with an error in a change of substrate of 0.63 eV, against a bar of 0.40 and 1.31 for predicting no change", "least_change_taken_as_resolved": "0.65 eV"}, "hole barrier": {"bar": "missed, with an error in a change of substrate of 0.80 eV, against a bar of 0.40 and 1.71 for predicting no change", "least_change_taken_as_resolved": "0.8 eV"}}, "failed": {"a barrier's change between two metals on one substrate": "an error of 0.44 eV, against a bar of 0.40 and 0.38 for predicting no change", "work of separation": "an error in a change of 1.04 J/m², against a bar of 0.45 and 0.54 for predicting no change"}}, "known_limit": "Against measurements of liquid metals on crystals with a gap, this method's works of separation did worse than predicting no change. They are those of ideal, clean faces, and can be many times the measured ones, above all on diamond, SiC and nitrides. Our DFT code often warns that a k-mesh, which is shifted off Γ, lacks the crystal's symmetry. For 107 bulk crystals with that warning, the HSE06 gaps were within 0.1 eV of VASP's. Its effect on the slabs is untested.", "warnings": ["Nothing tests how far the two crystals would react in time, or whether this interface could be grown. Other faces, endings or oxygen contents can give very different values."], "caution": "Some of these results are doubtful; see the notes after them.", "substrate": {"formula": "AlAs", "space_group": "F-43m", "lattice_lengths_A": [5.667, 5.667, 5.667], "face": "(110)", "cells_in_the_ending": 1, "outer_planes_before_relaxing": "AlAs, AlAs at 2.0 Å", "on_the_relaxed_bare_face": "each element's outermost atom lies at a depth of 0.0 Å for As and 0.7 Å for Al", "hse06_gap_eV": 1.98, "r2scan_rvv10_gap_without_spin_orbit_coupling_eV": 1.76, "spin_orbit_coupling_included": true, "bare_ionisation_energy_eV": 5.74, "bare_electron_affinity_eV": 3.76}, "film": {"formula": "V3Sn", "space_group": "Pm-3n", "lattice_lengths_A": [4.928, 4.928, 4.928], "face": "(110)", "cells_in_the_ending": 1, "outer_planes_before_relaxing": "V₂, V₂ at 0.9 Å, V₂ at 1.7 Å, Sn₂ at 2.6 Å", "on_the_relaxed_bare_face": "each element's outermost atom lies at a depth of 0.0 Å for V and 2.6 Å for Sn", "note": "The lattice lengths are the unstrained crystal's, and the bare levels the strained film's.", "bare_work_function_eV": 3.83}, "fit": "2 cells of V₃Sn(110) on 3 of AlAs(110), with [1-10] along [1-1-2], in 68.1 Å² and 118 atoms; the film is strained by −0.4% and −0.4% in the plane and +0.6% along its normal", "values": {"electron_barrier_eV": 0.73, "hole_barrier_eV": 1.25, "work_of_separation_J_per_m2": 3.44, "shortest_distance_across_A": 2.46, "interface_dipole_eV": -0.66}, "standard_errors": {}, "definitions": {"electron_barrier_eV": "The substrate's conduction edge less the Fermi level.", "hole_barrier_eV": "The Fermi level less the substrate's valence edge.", "work_of_separation_J_per_m2": "The energy to part the interface into two relaxed slabs, with the film still strained.", "shortest_distance_across_A": "The shortest distance between an atom of the substrate and one of the film.", "interface_dipole_eV": "How far joining raises the film's levels against the substrate's, from where a common vacuum level puts them."}, "search": ["the learned potential PET-MAD, with D3's dispersion, relaxed 32 placings of 3 pairs of endings, and has a work of separation of 3.69 J/m² for this one", "AlAs ends, before relaxing and in one cell of its face, in AlAs, AlAs at 2.0 Å", "V₃Sn ends, before relaxing and in one cell of its face, in V₂, V₂ at 0.9 Å, V₂ at 1.7 Å, Sn₂ at 2.6 Å"], "other_endings": [], "bonding": "shortest distance across 2.46 Å (V–As, the film's atom first); contacts within 1.17 times their covalent radii and 0.7 Å of both atoms' shortest: V–As 23.5 per nm² at 2.46–3.00 Å, V–Al 23.5 per nm² at 2.47–2.84 Å", "structure": {"cell_A": [[4.007, 5.667, 0.0], [-8.015, 5.667, 0.0], [0.0, 0.0, 44.8]], "symbols": "Al As Al As Al As Al As Al As Al As Al As Al As Al As Al As Al As Al As Al As Al As Al As Al As Al As Al As Al As Al As Al As Al As Al As Al As Al As Al As Al As Sn Sn V V V V V V Sn Sn V V V V V V Sn Sn V V V V V V Sn Sn V V V V V V Sn Sn V V V V V V Sn Sn V V V V V V Sn Sn V V V V V V Sn Sn V V V V V V", "substrate_atoms": 54, "positions_from_the_learned_potential_A": [[-4.01, 5.24, 7.92], [-2.01, 9.75, 7.24], [-2.0, 8.52, 9.37], [-4.01, 7.09, 9.48], [-4.01, 5.65, 11.48], [-2.0, 9.89, 11.44], [-2.0, 8.5, 13.47], [-4.01, 7.08, 13.47], [-4.01, 5.67, 15.47], [-6.01, 4.25, 15.47], [-2.0, 8.5, 17.47], [-4.01, 7.08, 17.47], [-3.99, 5.69, 19.53], [-6.04, 4.31, 19.51], [-1.94, 8.52, 21.48], [-3.88, 6.99, 21.75], [-4.95, 7.84, 23.88], [-1.12, 9.25, 23.8], [-4.01, 10.91, 7.92], [2.0, 4.08, 7.24], [2.0, 2.85, 9.37], [-0.0, 1.43, 9.48], [-4.01, 11.32, 11.48], [2.0, 4.22, 11.44], [2.0, 2.83, 13.47], [0.0, 1.42, 13.47], [0.0, 0.0, 15.47], [2.0, 4.25, 15.47], [2.0, 2.83, 17.47], [0.0, 1.42, 17.47], [-0.01, 0.02, 19.47], [2.04, 4.24, 19.43], [-5.97, 8.41, 21.32], [0.03, 1.39, 21.52], [-1.03, 0.94, 23.75], [1.98, 4.44, 23.16], [-0.0, 5.24, 7.92], [-2.01, 4.08, 7.24], [-2.0, 2.85, 9.37], [-0.0, 7.09, 9.48], [0.0, 5.65, 11.48], [-2.0, 4.22, 11.44], [-2.0, 2.83, 13.47], [-0.0, 7.08, 13.47], [-0.0, 5.67, 15.47], [-2.0, 4.25, 15.47], [-2.0, 2.83, 17.47], [0.0, 7.08, 17.47], [-0.03, 5.52, 19.3], [-2.02, 4.22, 19.59], [-2.0, 2.88, 21.75], [0.03, 7.27, 20.86], [0.3, 6.75, 23.09], [-1.26, 4.91, 23.88], [-5.01, 3.55, 37.56], [-5.03, 7.78, 37.55], [-3.49, 9.96, 36.6], [-2.55, 7.05, 36.6], [-5.03, 5.67, 35.71], [0.99, 1.41, 35.71], [-4.49, 8.55, 34.96], [-1.55, 8.46, 34.96], [-3.02, 6.38, 34.0], [-3.02, 10.62, 34.0], [-5.52, 7.09, 33.16], [-4.53, 4.25, 33.16], [-3.02, 8.5, 32.29], [2.99, 4.25, 32.29], [-6.53, 5.66, 31.42], [-3.52, 5.67, 31.42], [-1.02, 9.21, 30.54], [-5.02, 7.79, 30.53], [-3.53, 9.91, 29.73], [-2.53, 7.08, 29.68], [-5.0, 5.68, 28.84], [0.99, 1.45, 28.84], [-4.49, 8.49, 27.95], [-1.53, 8.48, 27.93], [-3.04, 6.34, 27.07], [-7.02, 4.99, 27.18], [-5.56, 7.02, 26.15], [-4.55, 4.28, 26.15], [-2.99, 8.55, 25.51], [-4.94, 10.0, 25.41], [-6.59, 5.67, 24.58], [-3.58, 5.66, 24.41], [-1.0, 0.72, 37.56], [-1.02, 4.95, 37.55], [0.52, 7.12, 36.6], [1.46, 4.21, 36.6], [-1.02, 2.83, 35.71], [-3.02, 4.25, 35.71], [-0.49, 5.71, 34.96], [2.46, 5.62, 34.96], [0.98, 3.54, 34.0], [0.99, 7.79, 34.0], [-1.52, 4.25, 33.16], [-0.52, 1.41, 33.16], [0.99, 5.67, 32.29], [-1.02, 7.08, 32.29], [-2.52, 2.83, 31.42], [0.49, 2.84, 31.42], [2.99, 6.37, 30.54], [-1.02, 4.96, 30.53], [0.49, 7.08, 29.68], [1.49, 4.25, 29.69], [-1.02, 2.83, 28.8], [-3.02, 4.23, 28.82], [-0.51, 5.66, 27.93], [2.47, 5.68, 27.95], [1.03, 3.53, 27.09], [0.98, 7.78, 27.06], [-1.51, 4.21, 26.23], [-0.47, 1.44, 26.14], [0.94, 5.62, 25.34], [-1.05, 7.08, 25.37], [-2.65, 2.92, 24.48], [0.46, 2.98, 24.48]], "relaxed_positions_A": [[-4.01, 5.24, 7.92], [-2.01, 9.75, 7.24], [-2.0, 8.52, 9.37], [-4.01, 7.09, 9.48], [-4.01, 5.65, 11.48], [-2.0, 9.89, 11.44], [-2.0, 8.5, 13.47], [-4.01, 7.08, 13.47], [-4.01, 5.67, 15.47], [-6.01, 4.25, 15.47], [-2.0, 8.5, 17.47], [-4.01, 7.08, 17.47], [-4.0, 5.69, 19.54], [-6.04, 4.3, 19.5], [-1.98, 8.53, 21.5], [-3.92, 7.01, 21.73], [-4.96, 7.83, 23.91], [-1.13, 9.25, 23.81], [-4.01, 10.91, 7.92], [2.0, 4.08, 7.24], [2.0, 2.85, 9.37], [-0.0, 1.43, 9.48], [-4.01, 11.32, 11.48], [2.0, 4.22, 11.44], [2.0, 2.83, 13.47], [0.0, 1.42, 13.47], [0.0, 0.0, 15.47], [2.0, 4.25, 15.47], [2.0, 2.83, 17.47], [0.0, 1.42, 17.47], [-0.02, 0.02, 19.48], [2.02, 4.24, 19.43], [-6.0, 8.41, 21.33], [0.01, 1.4, 21.5], [-1.02, 0.92, 23.77], [1.98, 4.43, 23.17], [-0.0, 5.24, 7.92], [-2.01, 4.08, 7.24], [-2.0, 2.85, 9.37], [-0.0, 7.09, 9.48], [0.0, 5.65, 11.48], [-2.0, 4.22, 11.44], [-2.0, 2.83, 13.47], [0.0, 7.08, 13.47], [0.0, 5.67, 15.47], [-2.0, 4.25, 15.47], [-2.0, 2.83, 17.47], [0.0, 7.08, 17.47], [-0.05, 5.52, 19.31], [-2.04, 4.21, 19.58], [-2.03, 2.87, 21.73], [-0.01, 7.28, 20.88], [0.32, 6.72, 23.1], [-1.23, 4.94, 23.92], [-4.99, 3.56, 37.58], [-5.01, 7.79, 37.58], [-3.47, 9.97, 36.63], [-2.53, 7.05, 36.63], [-5.01, 5.67, 35.74], [1.01, 1.42, 35.74], [-4.47, 8.56, 34.99], [-1.53, 8.46, 34.99], [-3.0, 6.38, 34.03], [-3.0, 10.63, 34.03], [-5.5, 7.1, 33.19], [-4.5, 4.26, 33.19], [-3.0, 8.51, 32.32], [3.01, 4.26, 32.32], [-6.51, 5.67, 31.45], [-3.5, 5.68, 31.45], [-0.99, 9.22, 30.57], [-5.0, 7.8, 30.56], [-3.51, 9.92, 29.76], [-2.51, 7.08, 29.71], [-4.99, 5.68, 28.86], [1.01, 1.44, 28.89], [-4.49, 8.49, 27.95], [-1.53, 8.49, 27.93], [-3.02, 6.34, 27.07], [-7.02, 5.0, 27.21], [-5.55, 7.03, 26.17], [-4.55, 4.29, 26.17], [-2.99, 8.57, 25.52], [-4.95, 9.97, 25.44], [-6.59, 5.66, 24.61], [-3.59, 5.63, 24.38], [-0.98, 0.73, 37.58], [-1.0, 4.95, 37.58], [0.54, 7.13, 36.63], [1.48, 4.22, 36.63], [-1.0, 2.84, 35.74], [-3.0, 4.26, 35.74], [-0.46, 5.72, 34.99], [2.48, 5.63, 34.99], [1.01, 3.55, 34.03], [1.01, 7.8, 34.03], [-1.49, 4.26, 33.19], [-0.5, 1.42, 33.19], [1.01, 5.67, 32.32], [-1.0, 7.09, 32.32], [-2.5, 2.84, 31.45], [0.51, 2.84, 31.45], [3.01, 6.38, 30.57], [-0.99, 4.96, 30.56], [0.52, 7.1, 29.72], [1.51, 4.25, 29.73], [-1.01, 2.84, 28.84], [-3.0, 4.25, 28.84], [-0.48, 5.69, 27.93], [2.48, 5.68, 27.96], [1.03, 3.52, 27.13], [1.0, 7.81, 27.09], [-1.46, 4.21, 26.26], [-0.46, 1.44, 26.14], [0.96, 5.65, 25.4], [-1.01, 7.1, 25.4], [-2.64, 2.93, 24.47], [0.45, 2.96, 24.51]], "largest_force_eV_per_A": 0.037}, "notes_on_the_results": {"warnings": ["The joined cell has rearranged, moving an atom of Al in AlAs by 2.4 Å, and another search could end elsewhere."]}, "run_times": ["structure search with the learned potential PET-MAD and D3 (118 atoms): 298 s on 16 vCPUs (AMD EPYC).", "r²SCAN+rVV10 potentials and edges of a bulk crystal in our DFT code (2 atoms): 4 s on 16 vCPUs (AMD EPYC).", "HSE06 band edges of a bulk crystal in our DFT code (2 atoms): 6 s on 16 vCPUs (AMD EPYC).", "r²SCAN+rVV10 relaxation of a slab in our DFT code, 3 runs (54 to 118 atoms): 19 to 257 s each on 16 vCPUs (AMD EPYC).", "r²SCAN+rVV10 single point of a slab in our DFT code, 3 runs (54 to 118 atoms): 83 to 358 s each on 16 vCPUs (AMD EPYC, Intel Xeon)."]}